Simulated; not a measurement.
{"material": "amorphous Si₄₄Y₄₂La₁₄ oxynitride with 36% N", "family": "silicate, aluminate and oxynitride glasses", "design": {"Al": 0, "Mg": 0, "Sr": 0, "La": 14, "Y": 42, "Sc": 0, "Ta": 0, "Ti": 0, "nitrogen": 36}, "nominal_atomic_percent": {"Si": 17.9, "Y": 17.09, "La": 5.7, "O": 37.96, "N": 21.35}, "method": "One small cell of this glass, which a learned potential quenched from the melt. r²SCAN in the DFT code relaxed the atoms without spin, in a cell whose volume the potential had set, and HSE06 was run on the result. A gap lies between a cell's highest filled and lowest empty levels at Γ, so tail and defect states count. The formation energy is from the elements' crystals and O₂ and N₂ molecules, with no correction. The quench is many orders of magnitude faster than any real melt's, and the glass has no hydrogen or pores, so a deposited film may be denser or lighter. This composition may crystallise, unmix or lose nitrogen when it is really melted.", "check_against_measurements": "None of these values has been checked against measurements.", "atoms_in_the_cell": {"La": 5, "N": 17, "O": 31, "Si": 14, "Y": 14}, "shows_crystalline_order": false, "formation_energy_ev_per_atom": -2.709, "r2scan_gap_ev": 3.327, "hse06_gap_ev": 4.192, "relaxation": {"converged": true, "steps": 15, "energy_change_ev": -0.244, "largest_force_left_ev_per_angstrom": 0.053}, "structure_from_the_learned_potential": {"cubic_cell_side_angstrom": 10.367, "positions_angstrom": {"La": [[9.056, 3.816, 7.183], [8.619, 9.522, 4.976], [6.406, 5.532, 9.989], [3.329, 7.99, 9.234], [8.538, 5.773, 3.172]], "N": [[8.48, 4.255, 9.677], [0.888, 3.94, 3.477], [4.102, 1.119, 9.809], [10.042, 5.959, 1.029], [6.954, 1.424, 0.305], [1.295, 8.101, 2.709], [1.965, 6.311, 4.682], [8.507, 1.432, 7.39], [5.802, 1.653, 8.053], [5.526, 9.37, 0.524], [4.21, 5.113, 5.822], [7.359, 9.698, 8.768], [4.256, 8.244, 3.142], [5.268, 3.543, 0.025], [2.748, 9.807, 1.03], [8.676, 7.181, 9.397], [3.517, 4.533, 1.929]], "O": [[3.49, 10.245, 7.364], [6.082, 7.319, 8.426], [0.093, 9.942, 7.189], [4.263, 7.705, 6.098], [4.495, 1.228, 2.043], [0.608, 1.94, 1.728], [8.694, 7.995, 3.046], [3.76, 5.44, 9.5], [1.08, 8.331, 9.405], [0.192, 5.423, 8.556], [1.28, 3.907, 6.171], [3.394, 2.495, 7.469], [2.198, 9.283, 5.054], [0.773, 1.939, 8.027], [8.131, 7.86, 6.868], [3.618, 1.438, 4.927], [8.125, 9.468, 1.022], [5.423, 3.347, 3.8], [2.275, 6.603, 7.33], [6.474, 6.129, 1.801], [6.663, 10.245, 3.613], [6.623, 6.725, 4.315], [9.682, 5.276, 5.246], [8.737, 2.762, 2.724], [2.353, 3.39, 10.152], [6.899, 4.409, 6.734], [9.918, 0.657, 9.765], [0.003, 8.025, 5.29], [3.021, 7.168, 0.996], [6.5, 10.215, 6.219], [0.141, 1.411, 4.399]], "Si": [[5.642, 2.069, 9.788], [1.361, 8.022, 4.404], [7.059, 0.553, 7.567], [7.009, 10.075, 0.037], [3.72, 4.212, 0.284], [9.472, 5.656, 9.824], [0.879, 4.861, 4.927], [3.202, 6.446, 5.968], [7.584, 8.039, 8.411], [4.119, 1.163, 8.091], [4.282, 0.095, 0.852], [2.911, 8.428, 2.088], [9.913, 0.808, 8.111], [10.353, 2.488, 3.178]], "Y": [[1.737, 0.963, 6.054], [6.51, 8.384, 2.408], [1.625, 5.762, 2.057], [0.141, 7.638, 7.574], [4.494, 9.634, 5.014], [2.216, 4.372, 8.102], [5.155, 3.176, 6.031], [4.828, 5.764, 3.333], [6.537, 1.807, 2.729], [3.255, 2.671, 3.159], [8.985, 2.452, 0.448], [10.007, 8.317, 0.878], [1.691, 1.238, 10.302], [6.171, 6.431, 6.347]]}}, "structure_relaxed_by_dft": {"cubic_cell_side_angstrom": 10.367, "positions_angstrom": {"La": [[9.088, 3.814, 7.167], [8.691, 9.575, 5.008], [6.45, 5.538, 9.933], [3.346, 7.93, 9.322], [8.44, 5.812, 3.189]], "N": [[8.519, 4.244, 9.652], [0.956, 3.887, 3.47], [4.103, 1.133, 9.839], [10.023, 5.992, 1.018], [6.949, 1.418, 0.278], [1.305, 8.097, 2.734], [2.02, 6.26, 4.683], [8.497, 1.437, 7.416], [5.779, 1.643, 8.051], [5.535, 9.384, 0.516], [4.075, 5.005, 6.309], [7.356, 9.681, 8.731], [4.281, 8.464, 3.128], [5.259, 3.571, 0.016], [2.742, 9.809, 1.009], [8.678, 7.166, 9.326], [3.498, 4.53, 1.931]], "O": [[3.516, 10.126, 7.455], [6.078, 7.294, 8.368], [0.066, 9.93, 7.185], [4.278, 7.585, 5.89], [4.524, 1.229, 2.06], [0.595, 1.912, 1.703], [8.674, 8.019, 3.089], [3.699, 5.482, 9.566], [1.099, 8.299, 9.466], [0.232, 5.423, 8.55], [1.233, 3.861, 6.178], [3.33, 2.361, 7.492], [2.202, 9.277, 5.071], [0.737, 1.917, 8.028], [8.097, 7.85, 6.798], [3.595, 1.43, 4.979], [8.134, 9.468, 0.985], [5.385, 3.284, 3.874], [2.244, 6.728, 7.351], [6.428, 6.292, 1.691], [6.821, 10.364, 3.62], [6.513, 6.676, 4.24], [9.703, 5.257, 5.185], [8.762, 2.782, 2.692], [2.376, 3.37, 10.115], [6.934, 4.358, 6.624], [9.935, 0.596, 9.763], [0.02, 7.972, 5.311], [3.174, 7.135, 1.207], [6.5, 10.245, 6.195], [0.104, 1.395, 4.382]], "Si": [[5.63, 2.093, 9.789], [1.369, 8.008, 4.431], [7.047, 0.559, 7.559], [7.012, 10.067, 10.364], [3.705, 4.216, 0.301], [9.501, 5.658, 9.802], [0.886, 4.81, 4.915], [3.174, 6.395, 6.035], [7.57, 8.024, 8.345], [4.116, 1.083, 8.13], [4.29, 0.1, 0.869], [2.893, 8.502, 2.128], [9.892, 0.786, 8.119], [0.002, 2.478, 3.157]], "Y": [[1.74, 0.983, 6.086], [6.578, 8.531, 2.414], [1.574, 5.744, 2.063], [0.145, 7.623, 7.604], [4.466, 9.653, 5.055], [2.314, 4.37, 8.041], [5.128, 3.125, 6.089], [4.693, 6.135, 3.052], [6.56, 1.874, 2.717], [3.316, 2.693, 3.18], [8.986, 2.415, 0.404], [10.015, 8.326, 0.867], [1.709, 1.244, 10.28], [6.14, 6.362, 6.3]]}}, "run_times": ["a learned potential's quench at 7 K/ps in LAMMPS, 4 melts to a run, 4 runs (398 to 403 atoms): 3,595 to 3,731 s each on 4 vCPUs (AMD EPYC).", "a learned potential's quench of 6 small cells in LAMMPS (81 atoms): 271 s on 4 vCPUs (AMD EPYC).", "r²SCAN relaxation, 6 runs (79 to 81 atoms): 37 to 117 s each on 16 vCPUs (Intel Xeon).", "r²SCAN single point, 6 runs (79 to 81 atoms): 7 to 13 s each on 16 vCPUs (AMD EPYC, Intel Xeon).", "HSE06 single point, 6 runs (79 to 81 atoms): 31 to 40 s each on 16 vCPUs (Intel Xeon)."]}